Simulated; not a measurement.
{"series": "Thermal ALD on PtSi(011) from PtF6", "what_changes": "the co-reactant", "about": "These values are gathered from the members' own records, and the series may have further members that aren't given here. A pair of members is compared in the methods that have both. The methods disagree on it if two put it in opposite orders, each by more than any stated margin, and it's otherwise too close to tell if one is within that margin. Signs are counted likewise. A percentage is null where the mean size is within the margin. Agreement between methods doesn't show that they're right.", "quantities": [{"quantity": "the lowest temperature at which the film grows, limited or not, in K", "methods_and_checks": ["Our own mean-field simulations of thermal ALD on one face of the film, every 25 °C from 50 to 650 °C, with rate constants from plane-wave DFT: rev-vdW-DF2's structures and vibrations, and each functional's single points. Doses are 10 Pa of the precursor for 2 s and 100 Pa of each co-reactant for 10 s. optB88-vdW is close kin to rev-vdW-DF2, and RPBE has no dispersion, which can give a molecule a false barrier to landing. The model has only the film's own surface and buries free carbon only where a quantity says so, so it can miss the decomposition that ends a real window. It assumes that by-products never return, so that an uphill cycle can run, that a dose of Si or B limits itself, and that just one layer of a compound film can react in a cycle, and mixes freely. It also assumes that H and a co-reactant's own species don't crowd the precursor's, though in DFT's layers they do. Many windows rest on that, so a note gives rev-vdW-DF2's value with shared crowding where it differs. Each cycle has its own list of steps, whose choice can change a carbon-bearing precursor's growth hundreds of times, and decide whether there is any. A full layer can jam, since a step's products need their whole size in it, which can give a false lack of growth. Growth can be very sensitive to those sizes: making one residue 7% smaller cut one cycle's a hundredfold, and giving fragments that differ only in H their own sizes, in place of one, moved some onsets by over 200 K, in several functionals alike. Growth counts as the film's where it's near its composition, the precursor doesn't go on depositing with its residues, and no one foreign solid stays favoured, with over one atom a nm² of its foreign elements on the face, through all the doses (in unlimited growth, the precursor's) of the last cycle, or of most of the last ones where they swing. One usually is after some dose, so a real film may be impure. Growth doesn't count as self-limited where a longer dose of the precursor, or of a co-reactant with Al or Zn, was found to raise the deposit steeply, to several layers. All four functionals put every checked deposition from a halide, a carbonyl or RuO4 too far uphill, by about half of its enthalpy's mean size, so a lack of growth, or etching, may be false even where they agree. This model missed our pass mark against published processes (70% of each outcome right, and temperatures within 50 K, better than guessing their median and 75% in order). So did an earlier version, whose cases guided its changes. It ran at its own doses, on flat faces, and is fitted to no case, but wasn't built blind to any. Growth counted, self-limited or not, at any temperature that the paper tried, unless one foreign solid stayed favoured. The figures are rev-vdW-DF2's. Its new cases are too few for a pass. Of 6 processes that grew the metal, it grew it in 3, but all of those are just old cases with one more dose. In 6 that grew an oxide or a nitride, it grew no metal, but nothing else either. For 7 precursors, its temperatures of decomposition were a mean 219 K from the published ones (42% of the absolute temperature; +162 K with its sign), or 120 K (23%; +40 K) if their carbon can become graphite, against 85 K for guessing their median. Many of the published ones are only upper bounds, and one is disputed. On the old cases, which are no test of the changes, it grew the metal in 19 of the 24 that did (RPBE in 4, and rev-vdW-DF2 in 2 if every adsorbate crowds every other), and wrongly in 3 of the 11 that didn't. It was off by 78 K (16%; +58 K) in 18 lowest reported temperatures of growth, against 47 K for guessing, and by 267 K (50%; +255 K) in 8 of decomposition, or 126 K (24%; +37 K) with graphite, against 86 K. Temperatures outside 50 to 650 °C count as those ends, and without graphite 9 of the 15 precursors didn't decompose below 650 °C. Most of the processes that grew the metal burn the ligands of Ru, Rh or Ir, and none confirms the model's growth from a chloride, or of a silicide or an aluminide. The model also missed our pass mark on published processes for Co, Cu, Ni, Pt, W and four nitrides, with no silicide or aluminide among them. They were listed beforehand, but the model was then changed after runs on closely related cycles, and a few weren't calculated. In rev-vdW-DF2 it grew the metal in 13 of 15 that did (7 if every adsorbate crowds every other, and 4 in RPBE), though two of those were only a Cu precursor's own decomposition. The count stayed at 13 until more of nitrogen's steps were added, which made it 14, but that came after these results had been seen, so the gain is no test. It grew the metal in just 2 of 12 more that had been set aside as poorer tests. It grew a conducting nitride in 2 of 10 that did, and only from 450 °C. Of 28 that gave an oxide, another nitride or nothing, it wrongly grew the conductor in 11 (4 with that crowding), and nothing in 14. With O₂ or O₃ as the only co-reactant, all 12 processes of Co, Cu, Ni and W really gave oxides, but it gave the metal in 7. It was off by a mean 122 K (23% of the absolute temperature; +89 K with its sign) in 11 lowest reported temperatures of growth, most of all on the nitrides, against 79 K for guessing their median. In 11 temperatures of decomposition, many only bounds and none on Cu or Ni, it was off by 264 K (51%; +264 K), or 135 K (26%; +84 K) with graphite, against 66 K. Those figures count as 650 °C the 2 that didn't grow below that, and the 7 that didn't decompose (1 with graphite)."], "members": [{"member": "Si2Cl6 and then H2", "note": "None up to 923 K in rev-vdW-DF2, r²SCAN+rVV10, optB88-vdW and RPBE. PtF4 or PtF5 leaves as fast as its vapour pressure in the model allows at 50 to 75 °C in rev-vdW-DF2; 150 to 225 °C in r²SCAN+rVV10; 100 to 150 °C in optB88-vdW. That rate is an upper bound, and the pressure can be several powers of ten off, so any etching, onset or end of growth there is unsure. Near or below the simulated amounts of Pt* and F*, DFT's layers rebuild the face or react, so their saturation is unsure, and a real face may go on reacting."}, {"member": "Si2H6", "note": "With shared crowding, none. At 100 °C in rev-vdW-DF2; 350 °C in RPBE the deposit's ratio of Si to Pt is over an eighth off 1, so some or all of it is another silicide or the metal, though it counts as PtSi. PtF4 or PtF5 leaves as fast as its vapour pressure in the model allows at 50 to 100 °C in rev-vdW-DF2; 175 to 225 °C in r²SCAN+rVV10; 125 to 175 °C in optB88-vdW. That rate is an upper bound, and the pressure can be several powers of ten off, so any etching, onset or end of growth there is unsure. In rev-vdW-DF2 at 100 to 400 °C a dose converts or removes nearly all of the main solid in the one layer within reach, so with a deeper reach it might go on. Near or below the simulated amounts of Pt*, F* and Si*, DFT's layers rebuild the face or react, so their saturation is unsure, and a real face may go on reacting.", "rev-vdW-DF2": 373.0, "r²SCAN+rVV10": 448.0, "optB88-vdW": 423.0, "RPBE": 623.0}, {"member": "Si3H8", "note": "With shared crowding, none. At 100 °C in rev-vdW-DF2; 650 °C in RPBE the deposit's ratio of Si to Pt is over an eighth off 1, so some or all of it is another silicide or the metal, though it counts as PtSi. PtF4 or PtF5 leaves as fast as its vapour pressure in the model allows at 50 to 100 °C in rev-vdW-DF2; 175 to 225 °C in r²SCAN+rVV10; 125 to 175 °C in optB88-vdW. That rate is an upper bound, and the pressure can be several powers of ten off, so any etching, onset or end of growth there is unsure. In rev-vdW-DF2 at 100 to 400 °C a dose converts or removes nearly all of the main solid in the one layer within reach, so with a deeper reach it might go on. Near or below the simulated amounts of Pt*, F* and Si*, DFT's layers rebuild the face or react, so their saturation is unsure, and a real face may go on reacting.", "rev-vdW-DF2": 373.0, "r²SCAN+rVV10": 448.0, "optB88-vdW": 423.0, "RPBE": 923.0}, {"member": "SiCl4 and then H2", "note": "None up to 923 K in rev-vdW-DF2, r²SCAN+rVV10, optB88-vdW and RPBE. PtF4 or PtF5 leaves as fast as its vapour pressure in the model allows at 50 to 75 °C in rev-vdW-DF2; 150 to 225 °C in r²SCAN+rVV10; 100 to 150 °C in optB88-vdW. That rate is an upper bound, and the pressure can be several powers of ten off, so any etching, onset or end of growth there is unsure. Near or below the simulated amounts of Pt* and F*, DFT's layers rebuild the face or react, so their saturation is unsure, and a real face may go on reacting."}, {"member": "SiH2Cl2", "note": "None up to 923 K in rev-vdW-DF2, r²SCAN+rVV10, optB88-vdW and RPBE. PtF4 or PtF5 leaves as fast as its vapour pressure in the model allows at 50 to 75 °C in rev-vdW-DF2; 150 to 175 °C in r²SCAN+rVV10; 125 °C in optB88-vdW. That rate is an upper bound, and the pressure can be several powers of ten off, so any etching, onset or end of growth there is unsure. Near or below the simulated amounts of Pt* and F*, DFT's layers rebuild the face or react, so their saturation is unsure, and a real face may go on reacting."}, {"member": "SiH2I2", "note": "None up to 923 K in RPBE. With shared crowding, none. PtF4 or PtF5 leaves as fast as its vapour pressure in the model allows at 50 to 75 °C in rev-vdW-DF2; 150 to 175 °C in r²SCAN+rVV10; 125 °C in optB88-vdW. That rate is an upper bound, and the pressure can be several powers of ten off, so any etching, onset or end of growth there is unsure. Near or below the simulated amounts of Pt* and F*, DFT's layers rebuild the face or react, so their saturation is unsure, and a real face may go on reacting.", "rev-vdW-DF2": 773.0, "r²SCAN+rVV10": 848.0, "optB88-vdW": 773.0}, {"member": "SiH3CH3", "note": "With shared crowding, none. At 325 °C rev-vdW-DF2 favours solid C after SiH3CH3, by 1.14 eV an atom. The model keeps such atoms on top, for another dose to remove, so a real film may be less pure, or that solid. At 250 °C in rev-vdW-DF2; 250 °C in r²SCAN+rVV10; 275 to 300 °C in optB88-vdW; 575 °C in RPBE the deposit's ratio of Si to Pt is over an eighth off 1, so some or all of it is another silicide or the metal, though it counts as PtSi. PtF4 or PtF5 leaves as fast as its vapour pressure in the model allows at 50 to 75 °C in rev-vdW-DF2; 175 to 225 °C in r²SCAN+rVV10; 100 to 150 °C in optB88-vdW. That rate is an upper bound, and the pressure can be several powers of ten off, so any etching, onset or end of growth there is unsure. In rev-vdW-DF2 at 225 to 400 °C a dose converts or removes nearly all of the main solid in the one layer within reach, so with a deeper reach it might go on. Near or below the simulated amounts of Pt*, F* and Si*, DFT's layers rebuild the face or react, so their saturation is unsure, and a real face may go on reacting.", "rev-vdW-DF2": 523.0, "r²SCAN+rVV10": 523.0, "optB88-vdW": 548.0, "RPBE": 848.0}, {"member": "SiH3Cl", "note": "None up to 923 K in RPBE. With shared crowding, none. At 425 °C in rev-vdW-DF2 the deposit's ratio of Si to Pt is over an eighth off 1, so some or all of it is another silicide or the metal, though it counts as PtSi. PtF4 or PtF5 leaves as fast as its vapour pressure in the model allows at 50 to 75 °C in rev-vdW-DF2; 150 to 200 °C in r²SCAN+rVV10; 125 °C in optB88-vdW. That rate is an upper bound, and the pressure can be several powers of ten off, so any etching, onset or end of growth there is unsure. Near or below the simulated amounts of Pt* and F*, DFT's layers rebuild the face or react, so their saturation is unsure, and a real face may go on reacting.", "rev-vdW-DF2": 698.0, "r²SCAN+rVV10": 723.0, "optB88-vdW": 748.0}, {"member": "SiH3N(CH3)2", "note": "None up to 923 K in RPBE. With shared crowding, none. At 275 °C rev-vdW-DF2 favours solid SiC after SiH3N(CH3)2, by 0.73 eV an atom. The model keeps such atoms on top, for another dose to remove, so a real film may be less pure, or that solid. At 175 °C in r²SCAN+rVV10 the deposit's ratio of Si to Pt is over an eighth off 1, so some or all of it is another silicide or the metal, though it counts as PtSi. PtF4 or PtF5 leaves as fast as its vapour pressure in the model allows at 50 to 100 °C in rev-vdW-DF2; 150 to 225 °C in r²SCAN+rVV10; 100 to 175 °C in optB88-vdW. That rate is an upper bound, and the pressure can be several powers of ten off, so any etching, onset or end of growth there is unsure. At 175 °C in r²SCAN+rVV10 the cycles don't settle, but swing, and their mean is given. Such swings need the model's uniform layer, and may not be real. In rev-vdW-DF2 at 125 to 400 °C a dose converts or removes nearly all of the main solid in the one layer within reach, so with a deeper reach it might go on. Near or below the simulated amounts of Pt*, F* and Si*, DFT's layers rebuild the face or react, so their saturation is unsure, and a real face may go on reacting.", "rev-vdW-DF2": 398.0, "r²SCAN+rVV10": 448.0, "optB88-vdW": 423.0}, {"member": "SiH4", "note": "With shared crowding, none. At 475 °C in RPBE the deposit's ratio of Si to Pt is over an eighth off 1, so some or all of it is another silicide or the metal, though it counts as PtSi. PtF4 or PtF5 leaves as fast as its vapour pressure in the model allows at 50 to 75 °C in rev-vdW-DF2; 150 to 225 °C in r²SCAN+rVV10; 100 to 150 °C in optB88-vdW. That rate is an upper bound, and the pressure can be several powers of ten off, so any etching, onset or end of growth there is unsure. In rev-vdW-DF2 at 175 to 400 °C a dose converts or removes nearly all of the main solid in the one layer within reach, so with a deeper reach it might go on. Near or below the simulated amounts of Pt*, F* and Si*, DFT's layers rebuild the face or react, so their saturation is unsure, and a real face may go on reacting.", "rev-vdW-DF2": 448.0, "r²SCAN+rVV10": 473.0, "optB88-vdW": 473.0, "RPBE": 748.0}, {"member": "SiH4 and then H2", "note": "With shared crowding, none. At 475 °C in RPBE the deposit's ratio of Si to Pt is over an eighth off 1, so some or all of it is another silicide or the metal, though it counts as PtSi. PtF4 or PtF5 leaves as fast as its vapour pressure in the model allows at 50 to 75 °C in rev-vdW-DF2; 175 to 225 °C in r²SCAN+rVV10; 100 to 150 °C in optB88-vdW. That rate is an upper bound, and the pressure can be several powers of ten off, so any etching, onset or end of growth there is unsure. In rev-vdW-DF2 at 175 to 400 °C a dose converts or removes nearly all of the main solid in the one layer within reach, so with a deeper reach it might go on. Near or below the simulated amounts of Pt*, F* and Si*, DFT's layers rebuild the face or react, so their saturation is unsure, and a real face may go on reacting.", "rev-vdW-DF2": 448.0, "r²SCAN+rVV10": 473.0, "optB88-vdW": 473.0, "RPBE": 748.0}, {"member": "SiHCl3 and then H2", "note": "None up to 923 K in rev-vdW-DF2, r²SCAN+rVV10, optB88-vdW and RPBE. PtF4 or PtF5 leaves as fast as its vapour pressure in the model allows at 50 to 75 °C in rev-vdW-DF2; 150 to 225 °C in r²SCAN+rVV10; 100 to 150 °C in optB88-vdW. That rate is an upper bound, and the pressure can be several powers of ten off, so any etching, onset or end of growth there is unsure. Near or below the simulated amounts of Pt* and F*, DFT's layers rebuild the face or react, so their saturation is unsure, and a real face may go on reacting."}], "agreement": {"margin": 25.0, "all methods but RPBE": {"on_each_member's_sign": {"agree": 8, "disagree": 0}, "on_each_pair's_order": {"agree": 17, "disagree": 0, "too_close_to_tell": 11}}, "all methods": {"on_each_member's_sign": {"agree": 8, "disagree": 0}, "on_each_pair's_order": {"agree": 16, "disagree": 3, "too_close_to_tell": 9}}, "r²SCAN+rVV10 against rev-vdW-DF2": {"on_each_member's_sign": {"agree": 8, "disagree": 0}, "on_each_pair's_order": {"agree": 18, "disagree": 0, "too_close_to_tell": 10}, "mean_difference": 43.8, "mean_absolute_difference_as_percent_of_the_mean_size": 8.7, "mean_absolute_difference_in_changes_between_members_as_percent_of_their_mean_size": 19.8}, "optB88-vdW against rev-vdW-DF2": {"on_each_member's_sign": {"agree": 8, "disagree": 0}, "on_each_pair's_order": {"agree": 23, "disagree": 0, "too_close_to_tell": 5}, "mean_difference": 31.2, "mean_absolute_difference_as_percent_of_the_mean_size": 6.2, "mean_absolute_difference_in_changes_between_members_as_percent_of_their_mean_size": 11.5}, "RPBE against rev-vdW-DF2": {"on_each_member's_sign": {"agree": 5, "disagree": 0}, "on_each_pair's_order": {"agree": 5, "disagree": 3, "too_close_to_tell": 2}, "mean_difference": 345.0, "mean_absolute_difference_as_percent_of_the_mean_size": 79.7, "mean_absolute_difference_in_changes_between_members_as_percent_of_their_mean_size": 166.7}}}, {"quantity": "the width of the film's window of self-limited growth up to 400 °C, in K (25 for each temperature in it)", "methods_and_checks": ["Our own mean-field simulations of thermal ALD on one face of the film, every 25 °C from 50 to 650 °C, with rate constants from plane-wave DFT: rev-vdW-DF2's structures and vibrations, and each functional's single points. Doses are 10 Pa of the precursor for 2 s and 100 Pa of each co-reactant for 10 s. optB88-vdW is close kin to rev-vdW-DF2, and RPBE has no dispersion, which can give a molecule a false barrier to landing. The model has only the film's own surface and buries free carbon only where a quantity says so, so it can miss the decomposition that ends a real window. It assumes that by-products never return, so that an uphill cycle can run, that a dose of Si or B limits itself, and that just one layer of a compound film can react in a cycle, and mixes freely. It also assumes that H and a co-reactant's own species don't crowd the precursor's, though in DFT's layers they do. Many windows rest on that, so a note gives rev-vdW-DF2's value with shared crowding where it differs. Each cycle has its own list of steps, whose choice can change a carbon-bearing precursor's growth hundreds of times, and decide whether there is any. A full layer can jam, since a step's products need their whole size in it, which can give a false lack of growth. Growth can be very sensitive to those sizes: making one residue 7% smaller cut one cycle's a hundredfold, and giving fragments that differ only in H their own sizes, in place of one, moved some onsets by over 200 K, in several functionals alike. Growth counts as the film's where it's near its composition, the precursor doesn't go on depositing with its residues, and no one foreign solid stays favoured, with over one atom a nm² of its foreign elements on the face, through all the doses (in unlimited growth, the precursor's) of the last cycle, or of most of the last ones where they swing. One usually is after some dose, so a real film may be impure. Growth doesn't count as self-limited where a longer dose of the precursor, or of a co-reactant with Al or Zn, was found to raise the deposit steeply, to several layers. All four functionals put every checked deposition from a halide, a carbonyl or RuO4 too far uphill, by about half of its enthalpy's mean size, so a lack of growth, or etching, may be false even where they agree. This model missed our pass mark against published processes (70% of each outcome right, and temperatures within 50 K, better than guessing their median and 75% in order). So did an earlier version, whose cases guided its changes. It ran at its own doses, on flat faces, and is fitted to no case, but wasn't built blind to any. Growth counted, self-limited or not, at any temperature that the paper tried, unless one foreign solid stayed favoured. The figures are rev-vdW-DF2's. Its new cases are too few for a pass. Of 6 processes that grew the metal, it grew it in 3, but all of those are just old cases with one more dose. In 6 that grew an oxide or a nitride, it grew no metal, but nothing else either. For 7 precursors, its temperatures of decomposition were a mean 219 K from the published ones (42% of the absolute temperature; +162 K with its sign), or 120 K (23%; +40 K) if their carbon can become graphite, against 85 K for guessing their median. Many of the published ones are only upper bounds, and one is disputed. On the old cases, which are no test of the changes, it grew the metal in 19 of the 24 that did (RPBE in 4, and rev-vdW-DF2 in 2 if every adsorbate crowds every other), and wrongly in 3 of the 11 that didn't. It was off by 78 K (16%; +58 K) in 18 lowest reported temperatures of growth, against 47 K for guessing, and by 267 K (50%; +255 K) in 8 of decomposition, or 126 K (24%; +37 K) with graphite, against 86 K. Temperatures outside 50 to 650 °C count as those ends, and without graphite 9 of the 15 precursors didn't decompose below 650 °C. Most of the processes that grew the metal burn the ligands of Ru, Rh or Ir, and none confirms the model's growth from a chloride, or of a silicide or an aluminide. The model also missed our pass mark on published processes for Co, Cu, Ni, Pt, W and four nitrides, with no silicide or aluminide among them. They were listed beforehand, but the model was then changed after runs on closely related cycles, and a few weren't calculated. In rev-vdW-DF2 it grew the metal in 13 of 15 that did (7 if every adsorbate crowds every other, and 4 in RPBE), though two of those were only a Cu precursor's own decomposition. The count stayed at 13 until more of nitrogen's steps were added, which made it 14, but that came after these results had been seen, so the gain is no test. It grew the metal in just 2 of 12 more that had been set aside as poorer tests. It grew a conducting nitride in 2 of 10 that did, and only from 450 °C. Of 28 that gave an oxide, another nitride or nothing, it wrongly grew the conductor in 11 (4 with that crowding), and nothing in 14. With O₂ or O₃ as the only co-reactant, all 12 processes of Co, Cu, Ni and W really gave oxides, but it gave the metal in 7. It was off by a mean 122 K (23% of the absolute temperature; +89 K with its sign) in 11 lowest reported temperatures of growth, most of all on the nitrides, against 79 K for guessing their median. In 11 temperatures of decomposition, many only bounds and none on Cu or Ni, it was off by 264 K (51%; +264 K), or 135 K (26%; +84 K) with graphite, against 66 K. Those figures count as 650 °C the 2 that didn't grow below that, and the 7 that didn't decompose (1 with graphite)."], "members": [{"member": "Si2Cl6 and then H2", "note": "PtF4 or PtF5 leaves as fast as its vapour pressure in the model allows at 50 to 75 °C in rev-vdW-DF2; 150 to 225 °C in r²SCAN+rVV10; 100 to 150 °C in optB88-vdW. That rate is an upper bound, and the pressure can be several powers of ten off, so any etching, onset or end of growth there is unsure. Near or below the simulated amounts of Pt* and F*, DFT's layers rebuild the face or react, so their saturation is unsure, and a real face may go on reacting.", "rev-vdW-DF2": 0.0, "r²SCAN+rVV10": 0.0, "optB88-vdW": 0.0, "RPBE": 0.0}, {"member": "Si2H6", "note": "With shared crowding, 0 K. At 100 °C in rev-vdW-DF2; 350 °C in RPBE the deposit's ratio of Si to Pt is over an eighth off 1, so some or all of it is another silicide or the metal, though it counts as PtSi. PtF4 or PtF5 leaves as fast as its vapour pressure in the model allows at 50 to 100 °C in rev-vdW-DF2; 175 to 225 °C in r²SCAN+rVV10; 125 to 175 °C in optB88-vdW. That rate is an upper bound, and the pressure can be several powers of ten off, so any etching, onset or end of growth there is unsure. In rev-vdW-DF2 at 100 to 400 °C a dose converts or removes nearly all of the main solid in the one layer within reach, so with a deeper reach it might go on. Near or below the simulated amounts of Pt*, F* and Si*, DFT's layers rebuild the face or react, so their saturation is unsure, and a real face may go on reacting.", "rev-vdW-DF2": 325.0, "r²SCAN+rVV10": 250.0, "optB88-vdW": 275.0, "RPBE": 75.0}, {"member": "Si3H8", "note": "With shared crowding, 0 K. At 100 °C in rev-vdW-DF2; 650 °C in RPBE the deposit's ratio of Si to Pt is over an eighth off 1, so some or all of it is another silicide or the metal, though it counts as PtSi. PtF4 or PtF5 leaves as fast as its vapour pressure in the model allows at 50 to 100 °C in rev-vdW-DF2; 175 to 225 °C in r²SCAN+rVV10; 125 to 175 °C in optB88-vdW. That rate is an upper bound, and the pressure can be several powers of ten off, so any etching, onset or end of growth there is unsure. In rev-vdW-DF2 at 100 to 400 °C a dose converts or removes nearly all of the main solid in the one layer within reach, so with a deeper reach it might go on. Near or below the simulated amounts of Pt*, F* and Si*, DFT's layers rebuild the face or react, so their saturation is unsure, and a real face may go on reacting.", "rev-vdW-DF2": 325.0, "r²SCAN+rVV10": 250.0, "optB88-vdW": 275.0, "RPBE": 0.0}, {"member": "SiCl4 and then H2", "note": "PtF4 or PtF5 leaves as fast as its vapour pressure in the model allows at 50 to 75 °C in rev-vdW-DF2; 150 to 225 °C in r²SCAN+rVV10; 100 to 150 °C in optB88-vdW. That rate is an upper bound, and the pressure can be several powers of ten off, so any etching, onset or end of growth there is unsure. Near or below the simulated amounts of Pt* and F*, DFT's layers rebuild the face or react, so their saturation is unsure, and a real face may go on reacting.", "rev-vdW-DF2": 0.0, "r²SCAN+rVV10": 0.0, "optB88-vdW": 0.0, "RPBE": 0.0}, {"member": "SiH2Cl2", "note": "PtF4 or PtF5 leaves as fast as its vapour pressure in the model allows at 50 to 75 °C in rev-vdW-DF2; 150 to 175 °C in r²SCAN+rVV10; 125 °C in optB88-vdW. That rate is an upper bound, and the pressure can be several powers of ten off, so any etching, onset or end of growth there is unsure. Near or below the simulated amounts of Pt* and F*, DFT's layers rebuild the face or react, so their saturation is unsure, and a real face may go on reacting.", "rev-vdW-DF2": 0.0, "r²SCAN+rVV10": 0.0, "optB88-vdW": 0.0, "RPBE": 0.0}, {"member": "SiH2I2", "note": "PtF4 or PtF5 leaves as fast as its vapour pressure in the model allows at 50 to 75 °C in rev-vdW-DF2; 150 to 175 °C in r²SCAN+rVV10; 125 °C in optB88-vdW. That rate is an upper bound, and the pressure can be several powers of ten off, so any etching, onset or end of growth there is unsure. Near or below the simulated amounts of Pt* and F*, DFT's layers rebuild the face or react, so their saturation is unsure, and a real face may go on reacting.", "rev-vdW-DF2": 0.0, "r²SCAN+rVV10": 0.0, "optB88-vdW": 0.0, "RPBE": 0.0}, {"member": "SiH3CH3", "note": "With shared crowding, 0 K. At 325 °C rev-vdW-DF2 favours solid C after SiH3CH3, by 1.14 eV an atom. The model keeps such atoms on top, for another dose to remove, so a real film may be less pure, or that solid. At 250 °C in rev-vdW-DF2; 250 °C in r²SCAN+rVV10; 275 to 300 °C in optB88-vdW; 575 °C in RPBE the deposit's ratio of Si to Pt is over an eighth off 1, so some or all of it is another silicide or the metal, though it counts as PtSi. PtF4 or PtF5 leaves as fast as its vapour pressure in the model allows at 50 to 75 °C in rev-vdW-DF2; 175 to 225 °C in r²SCAN+rVV10; 100 to 150 °C in optB88-vdW. That rate is an upper bound, and the pressure can be several powers of ten off, so any etching, onset or end of growth there is unsure. In rev-vdW-DF2 at 225 to 400 °C a dose converts or removes nearly all of the main solid in the one layer within reach, so with a deeper reach it might go on. Near or below the simulated amounts of Pt*, F* and Si*, DFT's layers rebuild the face or react, so their saturation is unsure, and a real face may go on reacting.", "rev-vdW-DF2": 175.0, "r²SCAN+rVV10": 175.0, "optB88-vdW": 150.0, "RPBE": 0.0}, {"member": "SiH3Cl", "note": "At 425 °C in rev-vdW-DF2 the deposit's ratio of Si to Pt is over an eighth off 1, so some or all of it is another silicide or the metal, though it counts as PtSi. PtF4 or PtF5 leaves as fast as its vapour pressure in the model allows at 50 to 75 °C in rev-vdW-DF2; 150 to 200 °C in r²SCAN+rVV10; 125 °C in optB88-vdW. That rate is an upper bound, and the pressure can be several powers of ten off, so any etching, onset or end of growth there is unsure. Near or below the simulated amounts of Pt* and F*, DFT's layers rebuild the face or react, so their saturation is unsure, and a real face may go on reacting.", "rev-vdW-DF2": 0.0, "r²SCAN+rVV10": 0.0, "optB88-vdW": 0.0, "RPBE": 0.0}, {"member": "SiH3N(CH3)2", "note": "With shared crowding, 0 K. At 275 °C rev-vdW-DF2 favours solid SiC after SiH3N(CH3)2, by 0.73 eV an atom. The model keeps such atoms on top, for another dose to remove, so a real film may be less pure, or that solid. At 175 °C in r²SCAN+rVV10 the deposit's ratio of Si to Pt is over an eighth off 1, so some or all of it is another silicide or the metal, though it counts as PtSi. PtF4 or PtF5 leaves as fast as its vapour pressure in the model allows at 50 to 100 °C in rev-vdW-DF2; 150 to 225 °C in r²SCAN+rVV10; 100 to 175 °C in optB88-vdW. That rate is an upper bound, and the pressure can be several powers of ten off, so any etching, onset or end of growth there is unsure. At 175 °C in r²SCAN+rVV10 the cycles don't settle, but swing, and their mean is given. Such swings need the model's uniform layer, and may not be real. In rev-vdW-DF2 at 125 to 400 °C a dose converts or removes nearly all of the main solid in the one layer within reach, so with a deeper reach it might go on. Near or below the simulated amounts of Pt*, F* and Si*, DFT's layers rebuild the face or react, so their saturation is unsure, and a real face may go on reacting.", "rev-vdW-DF2": 300.0, "r²SCAN+rVV10": 250.0, "optB88-vdW": 275.0, "RPBE": 0.0}, {"member": "SiH4", "note": "With shared crowding, 0 K. At 475 °C in RPBE the deposit's ratio of Si to Pt is over an eighth off 1, so some or all of it is another silicide or the metal, though it counts as PtSi. PtF4 or PtF5 leaves as fast as its vapour pressure in the model allows at 50 to 75 °C in rev-vdW-DF2; 150 to 225 °C in r²SCAN+rVV10; 100 to 150 °C in optB88-vdW. That rate is an upper bound, and the pressure can be several powers of ten off, so any etching, onset or end of growth there is unsure. In rev-vdW-DF2 at 175 to 400 °C a dose converts or removes nearly all of the main solid in the one layer within reach, so with a deeper reach it might go on. Near or below the simulated amounts of Pt*, F* and Si*, DFT's layers rebuild the face or react, so their saturation is unsure, and a real face may go on reacting.", "rev-vdW-DF2": 250.0, "r²SCAN+rVV10": 225.0, "optB88-vdW": 225.0, "RPBE": 0.0}, {"member": "SiH4 and then H2", "note": "With shared crowding, 0 K. At 475 °C in RPBE the deposit's ratio of Si to Pt is over an eighth off 1, so some or all of it is another silicide or the metal, though it counts as PtSi. PtF4 or PtF5 leaves as fast as its vapour pressure in the model allows at 50 to 75 °C in rev-vdW-DF2; 175 to 225 °C in r²SCAN+rVV10; 100 to 150 °C in optB88-vdW. That rate is an upper bound, and the pressure can be several powers of ten off, so any etching, onset or end of growth there is unsure. In rev-vdW-DF2 at 175 to 400 °C a dose converts or removes nearly all of the main solid in the one layer within reach, so with a deeper reach it might go on. Near or below the simulated amounts of Pt*, F* and Si*, DFT's layers rebuild the face or react, so their saturation is unsure, and a real face may go on reacting.", "rev-vdW-DF2": 250.0, "r²SCAN+rVV10": 225.0, "optB88-vdW": 225.0, "RPBE": 0.0}, {"member": "SiHCl3 and then H2", "note": "PtF4 or PtF5 leaves as fast as its vapour pressure in the model allows at 50 to 75 °C in rev-vdW-DF2; 150 to 225 °C in r²SCAN+rVV10; 100 to 150 °C in optB88-vdW. That rate is an upper bound, and the pressure can be several powers of ten off, so any etching, onset or end of growth there is unsure. Near or below the simulated amounts of Pt* and F*, DFT's layers rebuild the face or react, so their saturation is unsure, and a real face may go on reacting.", "rev-vdW-DF2": 0.0, "r²SCAN+rVV10": 0.0, "optB88-vdW": 0.0, "RPBE": 0.0}], "agreement": {"margin": 25.0, "all methods but RPBE": {"on_each_member's_sign": {"agree": 6, "disagree": 0, "too_close_to_tell": 6}, "on_each_pair's_order": {"agree": 41, "disagree": 0, "too_close_to_tell": 25}}, "all methods": {"on_each_member's_sign": {"agree": 1, "disagree": 0, "too_close_to_tell": 11}, "on_each_pair's_order": {"agree": 7, "disagree": 0, "too_close_to_tell": 59}}, "r²SCAN+rVV10 against rev-vdW-DF2": {"on_each_member's_sign": {"agree": 6, "disagree": 0, "too_close_to_tell": 6}, "on_each_pair's_order": {"agree": 41, "disagree": 0, "too_close_to_tell": 25}, "mean_difference": -20.8, "mean_absolute_difference_as_percent_of_the_mean_size": 15.4, "mean_absolute_difference_in_changes_between_members_as_percent_of_their_mean_size": 19.0}, "optB88-vdW against rev-vdW-DF2": {"on_each_member's_sign": {"agree": 6, "disagree": 0, "too_close_to_tell": 6}, "on_each_pair's_order": {"agree": 47, "disagree": 0, "too_close_to_tell": 19}, "mean_difference": -16.7, "mean_absolute_difference_as_percent_of_the_mean_size": 12.3, "mean_absolute_difference_in_changes_between_members_as_percent_of_their_mean_size": 13.0}, "RPBE against rev-vdW-DF2": {"on_each_member's_sign": {"agree": 1, "disagree": 0, "too_close_to_tell": 11}, "on_each_pair's_order": {"agree": 9, "disagree": 0, "too_close_to_tell": 57}, "mean_difference": -129.0, "mean_absolute_difference_as_percent_of_the_mean_size": 95.4, "mean_absolute_difference_in_changes_between_members_as_percent_of_their_mean_size": 94.7}}}]}